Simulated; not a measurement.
{"formula": "Cs4Cu6S5", "space_group": "P31m", "property": "band gap", "method": {"name": "HSE06, without phonons or spin–orbit coupling, but for the values that name the coupling", "program": "dft", "known_error": "In our tests on 80 compounds of Cu or Ag, HSE06 missed the measured gap by 0.35 eV on average, and was usually too narrow."}, "caution": "The crystal's structure or ground state is in some doubt; see the notes after the results.", "structure": {"cell": {"a": 9.082, "c": 6.447}, "sites": [["Cs", "1a", 0, 0, 0], ["Cs", "3c", 0.3665, 0, 0.424], ["Cu", "6d", 0.1678, 0.6777, 0.8906], ["S", "2b", "1/3", "2/3", 0.1213], ["S", "3c", 0.7005, 0, 0.6775]], "relaxed_in": "r²SCAN+rVV10", "starting_structure": "a guess, made by putting other elements into another crystal's structure, and relaxing or resizing it with learned potentials"}, "values": {"band_gap_eV": 2.95, "gap_type": "indirect", "valence_top_at": "A", "conduction_bottom_at": "M", "least_direct_gap_eV": 3.15, "least_direct_gap_at": "M", "band_gap_with_spin_orbit_eV": 2.93}, "ground_state": {"method": "r²SCAN+rVV10", "program": "dft", "energy_above_hull_meV_per_atom": 33, "band_gap_eV": 1.97, "magnetic_order": "none"}, "notes_on_the_results": {"notes": ["The gap with spin–orbit coupling is HSE06's, less the 0.02 eV that the coupling takes from the gap in r²SCAN on this structure.", "The remaining notes are on the crystal's structure and ground state.", "The crystal's relaxation moved far from the starting structure."]}, "run_times": {"this_property": ["HSE06 single point (15 atoms, 24 k-points): 29 s on 16 vCPUs (Intel Xeon).", "r²SCAN single point, 2 runs (15 atoms): 12 s (24 k-points) and 23 s (96 k-points) on 4 vCPUs (AMD EPYC).", "r²SCAN single point with band energies (15 atoms, 24 k-points, bands at 44 k-points): 31 s on 16 vCPUs (Intel Xeon).", "r²SCAN single point with band energies (15 atoms, 24 k-points, bands at 28 k-points): 26 s on 4 vCPUs (AMD EPYC).", "r²SCAN+SOC single point with band energies (15 atoms, 24 k-points, with a search for the band edges over many further k-points): 2.1 min on 16 vCPUs (Intel Xeon).", "Together these used 54 vCPU-minutes.", "Of these, the runs added for a study of the band edges with spin–orbit coupling (methods run: r²SCAN, r²SCAN+SOC) used 47 vCPU-minutes.", "A calculation may also rest on runs that weren't added for it."]}}